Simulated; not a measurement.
{"formula": "P2TeO7", "space_group": "P-1", "property": "Raman spectrum", "method": {"name": "harmonic modes at Γ, from force constants by displacements in r²SCAN+rVV10, and Born charges and Raman tensors by perturbation theory in r²SCAN, with Placzek's formula for a powder's areas at 532 nm and 300 K, off resonance", "program": "The DFT code, with our own scripts for the modes, their symmetries and their areas", "known_error": "In our tests on 40 insulators, half of 110 measured Raman lines were met within 1.4%, and nine in ten within 7%; the line of largest area was the one that is measured strongest in 8 of 10 crystals (whose spectra we took from memory), and no efficiency was set against a measured one."}, "notes": ["Strongest means of largest area. Widths aren't calculated, and a narrow line may stand taller.", "Only a few kinds of bond are examined in naming a mode's motion, so it may also stretch others.", "The values leave out spin–orbit coupling.", "The remaining notes are on the crystal's structure and ground state.", "The gap in r²SCAN+rVV10 is typically 20 to 30% too narrow, by our tests.", "With spin–orbit coupling a gap in r²SCAN+rVV10 is usually too narrow, so it needn't be nearer the real one than the gap without."], "caution": "Some of these results are doubtful; see the notes after them.", "structure": {"cell": {"a": 5.156, "b": 6.889, "c": 7.999, "alpha": 69.22, "beta": 78.84, "gamma": 87.96}, "sites": [["P", "2i", 0.2097, 0.1246, 0.1559], ["P", "2i", 0.1999, 0.4648, 0.2815], ["Te", "2i", 0.2807, 0.2143, 0.7054], ["O", "2i", 0.0457, 0.315, 0.4563], ["O", "2i", 0.0833, 0.9465, 0.769], ["O", "2i", 0.0535, 0.6675, 0.1974], ["O", "2i", 0.2162, 0.3639, 0.1253], ["O", "2i", 0.2969, 0.1115, 0.9666], ["O", "2i", 0.3877, 1.0096, 0.2831], ["O", "2i", 0.4806, 0.5126, 0.2878]], "relaxed_in": "r²SCAN+rVV10", "starting_structure": "a guess, made by putting other elements into another crystal's structure, and relaxing or resizing it with learned potentials"}, "values": {"lines_allowed_by_symmetry": 30, "strongest_line_cm-1": 301, "strongest_line_percent_of_area": 17, "strongest_line_efficiency_1e-9_per_cm_per_sr": 170, "total_efficiency_1e-9_per_cm_per_sr": 960, "lines": [{"frequency_cm-1": 67, "symmetry": "Ag", "area_percent_of_strongest": 67, "kinetic_energy_and_motion": "Te 47%, O 42%"}, {"frequency_cm-1": 78, "symmetry": "Ag", "area_percent_of_strongest": 16, "kinetic_energy_and_motion": "O 47%, Te 39%"}, {"frequency_cm-1": 99, "symmetry": "Ag", "area_percent_of_strongest": 14, "kinetic_energy_and_motion": "O 52%, Te 38%"}, {"frequency_cm-1": 123, "symmetry": "Ag", "area_percent_of_strongest": 30, "kinetic_energy_and_motion": "O 47%, Te 44%"}, {"frequency_cm-1": 138, "symmetry": "Ag", "area_percent_of_strongest": 6, "kinetic_energy_and_motion": "O 84%"}, {"frequency_cm-1": 148, "symmetry": "Ag", "area_percent_of_strongest": 10, "kinetic_energy_and_motion": "O 71%, Te 21%"}, {"frequency_cm-1": 184, "symmetry": "Ag", "area_percent_of_strongest": 1, "kinetic_energy_and_motion": "O 66%, P 28%; shifts P₂O₇ groups"}, {"frequency_cm-1": 194, "symmetry": "Ag", "area_percent_of_strongest": 19, "kinetic_energy_and_motion": "O 60%, Te 27%"}, {"frequency_cm-1": 211, "symmetry": "Ag", "area_percent_of_strongest": 18, "kinetic_energy_and_motion": "O 62%, Te 21%, P 16%"}, {"frequency_cm-1": 233, "symmetry": "Ag", "area_percent_of_strongest": 19, "kinetic_energy_and_motion": "O 83%"}, {"frequency_cm-1": 271, "symmetry": "Ag", "area_percent_of_strongest": 12, "kinetic_energy_and_motion": "O 64%, Te 27%"}, {"frequency_cm-1": 301, "symmetry": "Ag", "area_percent_of_strongest": 100, "kinetic_energy_and_motion": "O 82%"}, {"frequency_cm-1": 347, "symmetry": "Ag", "area_percent_of_strongest": 32, "kinetic_energy_and_motion": "O 91%; bends P₂O₇ groups"}, {"frequency_cm-1": 373, "symmetry": "Ag", "area_percent_of_strongest": 5, "kinetic_energy_and_motion": "O 88%; bends P₂O₇ groups"}, {"frequency_cm-1": 396, "symmetry": "Ag", "area_percent_of_strongest": 5, "kinetic_energy_and_motion": "O 90%; bends P₂O₇ groups"}, {"frequency_cm-1": 457, "symmetry": "Ag", "area_percent_of_strongest": 3, "kinetic_energy_and_motion": "O 81%, P 17%; bends P₂O₇ groups"}, {"frequency_cm-1": 465, "symmetry": "Ag", "area_percent_of_strongest": 33, "kinetic_energy_and_motion": "O 90%; bends P₂O₇ groups"}, {"frequency_cm-1": 505, "symmetry": "Ag", "area_percent_of_strongest": 20, "kinetic_energy_and_motion": "O 64%, P 32%; bends P₂O₇ groups"}, {"frequency_cm-1": 524, "symmetry": "Ag", "area_percent_of_strongest": 5, "kinetic_energy_and_motion": "O 74%, P 25%; bends P₂O₇ groups"}, {"frequency_cm-1": 534, "symmetry": "Ag", "area_percent_of_strongest": 8, "kinetic_energy_and_motion": "O 79%, P 21%; bends P₂O₇ groups"}, {"frequency_cm-1": 582, "symmetry": "Ag", "area_percent_of_strongest": 22, "kinetic_energy_and_motion": "O 71%, P 26%; bends P₂O₇ groups"}, {"frequency_cm-1": 642, "symmetry": "Ag", "area_percent_of_strongest": 11, "kinetic_energy_and_motion": "O 68%, P 29%; bends P₂O₇ groups"}, {"frequency_cm-1": 761, "symmetry": "Ag", "area_percent_of_strongest": 14, "kinetic_energy_and_motion": "O 56%, P 44%; stretches P–O symmetrically"}, {"frequency_cm-1": 890, "symmetry": "Ag", "area_percent_of_strongest": 2, "kinetic_energy_and_motion": "O 79%, P 21%; stretches P–O"}, {"frequency_cm-1": 981, "symmetry": "Ag", "area_percent_of_strongest": 11, "kinetic_energy_and_motion": "O 62%, P 38%; stretches P–O antisymmetrically"}, {"frequency_cm-1": 1022, "symmetry": "Ag", "area_percent_of_strongest": 22, "kinetic_energy_and_motion": "O 68%, P 31%; stretches P–O antisymmetrically"}, {"frequency_cm-1": 1037, "symmetry": "Ag", "area_percent_of_strongest": 10, "kinetic_energy_and_motion": "O 90%; stretches P–O"}, {"frequency_cm-1": 1082, "symmetry": "Ag", "area_percent_of_strongest": 10, "kinetic_energy_and_motion": "O 69%, P 30%; stretches P–O"}, {"frequency_cm-1": 1116, "symmetry": "Ag", "area_percent_of_strongest": 18, "kinetic_energy_and_motion": "O 61%, P 39%; stretches P–O antisymmetrically"}, {"frequency_cm-1": 1140, "symmetry": "Ag", "area_percent_of_strongest": 27, "kinetic_energy_and_motion": "O 58%, P 42%; stretches P–O antisymmetrically"}], "optical_modes_by_where_symmetry_allows_them": {"Raman": "30Ag", "infrared": "27Au"}, "mean_electronic_permittivity": 3.25}, "ground_state": {"method": "r²SCAN+rVV10", "program": "dft", "energy_above_hull_meV_per_atom": 10, "magnetic_order": "none"}, "notes_on_the_results": {"notes": ["The line at 67 cm⁻¹ is 67% as strong as the strongest, so the calculation's error could make them change places.", "In the vibration at 301 cm⁻¹, with the largest move of an atom taken as 0.1 Å, the first-order changes of length include 0.00 to +0.04 Å for Te–O (1.97 to 2.31 Å long, and changing most at 2.25).", "For the three strongest lines, the sites with at least 15% of the kinetic energy are: O6 (55%) in the Ag line at 301 cm⁻¹; Te (47%) in the Ag line at 67 cm⁻¹; O2 (45%) and O5 (28%) in the Ag line at 465 cm⁻¹. An element's sites are numbered in the structure's order.", "A separate calculation of its harmonic spectrum, by frozen waves, found no imaginary mode at its own wavevectors.", "The remaining notes are on the crystal's structure and ground state.", "The crystal lies 10 meV per atom above another structure of this formula, one from our own calculations in space group P-1 too, whose strongest bonds, judged by their lengths, form layers."]}, "run_times": {"this_property": ["r²SCAN+rVV10 finite-difference Γ-point phonons with their ground state (20 atoms, 45 k-points): 2.1 min on 16 vCPUs (AMD EPYC).", "r²SCAN DFPT permittivity and Born charges with their ground state (20 atoms, 45 k-points, further k-points of its own for the field's response): 17 s on 16 vCPUs (AMD EPYC).", "r²SCAN DFPT Raman tensors and χ⁽²⁾ with their ground state (20 atoms, 18 k-points, 36-point k-mesh for the density and further k-points of its own for the field's response): 1.7 min on 16 vCPUs (AMD EPYC).", "Together these used 65 vCPU-minutes."]}}